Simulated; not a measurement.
{"formula": "Y5Mo2C7", "space_group": "Cmmm", "property": "Bader charges", "method": {"name": "r²SCAN, with Bader's analysis of the density", "program": "our DFT code", "known_error": "In our tests on over 100 crystals, our DFT code's and VASP's mean charges of an element differed by 0.01 e in the median, and by about 0.3 e at most, in perchlorates, where our DFT code's match a calculation with all the electrons."}, "notes": ["Sites are numbered by element in the order of the structure's list, and are given only where an element's atoms differ by 0.05 e or more.", "A Bader charge is not an oxidation state: in a salt it's usually smaller, and in an alloy it also counts how the atoms share the space.", "Our own script averages the atoms' charges, and gives any maximum of the density on a bond between two like atoms of a non-metal or metalloid to those atoms.", "Electrons between the atoms, as in an electride, count as an atom's unless the density has a maximum there."], "structure": {"cell": {"a": 8.064, "b": 14.784, "c": 3.431}, "sites": [["Y", "2a", 0, 0, 0], ["Y", "8q", 0.2031, 0.3707, 0.5], ["Mo", "4i", 0, 0.2123, 0], ["C", "2b", 0.5, 0, 0], ["C", "4e", 0.25, 0.25, 0], ["C", "4g", 0.3331, 0, 0], ["C", "4j", 0, 0.125, 0.5]], "relaxed_in": "r²SCAN", "starting_structure": "a guess, made by putting other elements into another crystal's structure, and relaxing or resizing it with learned potentials"}, "values": {"mean_charges_e": {"Y": 1.72, "Mo": 0.78, "C": -1.45}, "charges_of_unlike_sites_e": {"Y1": 1.78, "Y2": 1.71, "C1": -1.0, "C2": -1.8, "C3": -0.94, "C4": -1.84}, "mean_basin_volumes_Å3": {"Y": 14.3, "Mo": 17.3, "C": 14.0}}, "ground_state": {"method": "r²SCAN", "program": "our DFT code", "energy_above_hull_meV_per_atom": 0, "magnetic_order": "none"}, "run_times": {"this_property": ["Our DFT code, r²SCAN single point with Bader charges (14 atoms, 432 k-points): 11 s on 16 vCPUs (AMD EPYC)."]}}